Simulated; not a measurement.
{"formula": "KMnSe2", "space_group": "P-1", "property": "altermagnetism and spin splitting", "method": {"name": "r²SCAN+rVV10", "program": "dft", "known_error": "Its classing of a given order agreed with a second analysis for all 137 antiferromagnets in our tests, so it is as sure as the calculated order and structure."}, "notes": ["These values belong to the calculated collinear order, which may well not be the real one, and another order would have others.", "The remaining notes are on the crystal's structure and ground state.", "Without a U, the gap in r²SCAN+rVV10 of a compound with moments on an open d shell can be several times too narrow.", "r²SCAN+rVV10 can choose the wrong magnetic order, or give one to a crystal that really has none."], "structure": {"cell": {"a": 6.135, "b": 6.511, "c": 6.685, "alpha": 102.49, "beta": 105.44, "gamma": 109.48}, "sites": [["K", "2i", 0.2111, 0.3791, 0.1778], ["Mn", "2i", 0.2466, 0.9879, 0.5129], ["Se", "2i", 0.1649, 0.315, 0.6599], ["Se", "2i", 0.37, 0.9251, 0.2015]], "relaxed_in": "r²SCAN+rVV10", "starting_structure": "a guess, made by putting other elements into another crystal's structure, and relaxing or resizing it with learned potentials"}, "values": {"is_altermagnet": false, "largest_spin_moment_within_a_sphere_μB": 3.52}, "ground_state": {"method": "r²SCAN+rVV10", "program": "dft", "energy_above_hull_meV_per_atom": 84, "magnetic_order": "antiferromagnetic"}, "notes_on_the_results": {"notes": ["In the calculated order, spins are opposed in all of the Mn–Mn pairs at 3.04 Å and in all at 3.11 Å. The real crystal's pattern can be another.", "It isn't an altermagnet, since a translation takes one spin's atoms to the other's, which makes the two spins' bands the same at every k-point. None of the orders that were searched is one.", "The remaining notes are on the crystal's structure and ground state.", "The crystal's relaxation began in space group C2/c with 8 atoms in the primitive cell, and didn't keep that symmetry."]}}